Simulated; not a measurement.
{"formula": "Fr2NaPmCl6", "space_group": "Fm-3m", "property": "effective masses", "method": {"name": "r²SCAN+rVV10 without spin–orbit coupling or phonons, as the bare bands' conductivity masses, averaged over each edge's carriers at 300 K", "program": "Our DFT code and BoltzTraP2 26.3.1", "known_error": "We have no test with 4f electrons in the core, and in our tests against HSE06 with spin–orbit coupling, r²SCAN's mean masses were 8% off for the electrons of 12 semiconductors and 13% off for the holes of nine, which were mostly too light."}, "notes": ["The distance to the next band is the least at one k-point, among the states within 0.1 eV of the edge.", "Spin–orbit coupling on its heavy atoms can change the masses markedly.", "Real 4f levels, which are left out, can lie within the gap, and then take the place of a band edge.", "Spin–orbit coupling splits a degenerate valence top, and in our tests on nine cubic crystals made the holes' density-of-states mass 1.8 times lighter.", "The remaining notes are on the crystal's structure and ground state.", "Nearly all the compounds of Fr from which the hull is built are copies of like elements' compounds, so a missing competing phase is likelier than usual.", "Pm is calculated as trivalent, with its 4f electrons held in the core, so their moment and levels are left out. Its PAW file is pslibrary's, regenerated with an added f projector that was set by agreement with VASP.", "The gap in r²SCAN+rVV10 is usually too narrow, but the 4f levels that are left out, above all Pr's and Tb's, can really lie inside a wide gap, and make the real one narrower still.", "The ground state's values with spin–orbit coupling are our DFT code's without it, plus the changes that VASP finds in r²SCAN, since our DFT code can't add it with our PAW files that hold 4f electrons in the core."], "structure": {"cell": {"a": 10.828}, "sites": [["Fr", "8c", 0.25, 0.25, 0.25], ["Na", "4a", 0, 0, 0], ["Pm", "4b", 0.5, 0.5, 0.5], ["Cl", "24e", 0.2508, 0, 0]], "relaxed_in": "r²SCAN+rVV10", "starting_structure": "a guess, made by putting other elements into another crystal's structure, with its cell estimated from like compounds, by learned potentials and a fit to DFT's volumes"}, "values": {"electron_mass_mₑ": 1.8, "electron_density_of_states_mass_mₑ": 4.1, "effective_density_of_conduction_states_at_300_K_per_cm3": 2.1e+20, "conduction_bottom_at": "Γ", "distance_to_the_next_conduction_band_eV": 0.0, "hole_mass_mₑ": 2.6, "hole_density_of_states_mass_mₑ": 9.8, "effective_density_of_valence_states_at_300_K_per_cm3": 7.7e+20, "valence_top_at": "Γ", "distance_to_the_next_valence_band_eV": 0.0}, "ground_state": {"method": "r²SCAN+rVV10", "program": "our DFT code", "energy_above_hull_meV_per_atom": 0, "magnetic_order_without_4f_moments": "none"}, "notes_on_the_results": {"notes": ["Three bands meet at the conduction bottom, to within 5 meV.", "Three bands meet at the valence top, to within 5 meV."]}, "run_times": {"this_property": ["Our DFT code, r²SCAN+rVV10 single point with band energies, 3 runs (10 atoms, 3×3×3 k-mesh): from 18 s (bands at 12 k-points) to 27 s (bands at 16 k-points) on 4 vCPUs (Intel Xeon), summing to 66 s.", "Our DFT code, r²SCAN+rVV10 single point with band energies, 4 runs (10 atoms, 3×3×3 k-mesh): from 15 s (bands at 106 k-points) to 38 s (bands at 320 k-points) on 16 vCPUs (Intel Xeon), summing to 1.8 min.", "BoltzTraP2, band interpolation and Boltzmann transport (10 atoms, 10 bands, 190 irreducible k-points): 8 s on 4 vCPUs (AMD EPYC).", "Together these used 33 vCPU-minutes."]}}